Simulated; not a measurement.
{"formula": "MgFe3Rh4", "space_group": "R-3m", "property": "magnetocrystalline anisotropy and orbital moments", "method": {"name": "r²SCAN with spin–orbit coupling, in the projected form, by second variation, summed by tetrahedra", "program": "dft", "known_error": "On 20 ferromagnetic metals in our tests, given their measured structures and orders, it had the measured easy direction for 16 and the anisotropy constant within a factor of two for 10, but another order can reverse its sign. r²SCAN has no unique form for spins that can tilt. On 60 random magnets with small cells, in the DFT code but with smearing, older PAW data and coarser k-meshes, the spin–orbit part in its multicollinear form, which we trust less, differed from the projected form's by a median of 21%, and had the other sign for 6. In the projected form, second variation came within 10% of self-consistent runs for 56 of the 58 of those that had both."}, "notes": ["The anisotropy field is 2K/M, the magnetic hardness is √(K/μ₀M²), and the bound on the energy product is for a coercivity as large as that field.", "The anisotropy is for 0 K, and includes the dipolar energy. We haven't tested the orbital moments against measurements.", "An element's sites are numbered as they come in the structure.", "The remaining notes are on the crystal's structure and ground state.", "r²SCAN can give a metal moments that are too large, or that the real one lacks, and can choose the wrong order."], "caution": "The crystal's structure or ground state is in some doubt; see the notes after the results.", "structure": {"cell": {"a": 4.26, "c": 20.897}, "sites": [["Mg", "3a", 0, 0, 0], ["Fe", "3b", 0, 0, 0.5], ["Fe", "6c", 0, 0, 0.2513], ["Rh", "6c", 0, 0, 0.1281], ["Rh", "6c", 0, 0, 0.3781]], "relaxed_in": "r²SCAN", "starting_structure": "a guess, made by putting other elements into another crystal's structure, and relaxing or resizing it with learned potentials"}, "values": {"anisotropy_constant_MJ_per_m3": 0.36, "anisotropy_energy_meV_per_magnetic_atom": 0.083, "easy_axis": "c", "direction_is_clear_of_the_k_point_error": true, "anisotropy_field_T": 0.62, "magnetic_hardness_parameter": 0.46, "bound_on_the_energy_product_kJ_per_m3": 417, "spin_magnetisation_T": 1.46, "orbital_moments_μB": {"spins along c": {"Fe1": 0.062, "Fe2": 0.063, "Rh1": 0.064, "Rh2": 0.056}, "spins along a": {"Fe1": 0.059, "Fe2": 0.063, "Rh1": 0.063, "Rh2": 0.058}}}, "ground_state": {"method": "r²SCAN", "program": "dft", "energy_above_hull_meV_per_atom": 0, "magnetic_order": "ferromagnetic"}, "notes_on_the_results": {"notes": ["Spin–orbit coupling is added to the collinear state by second variation. In r²SCAN the spin moments within atomic spheres are Mg −0.05, Fe1 3.49, Fe2 3.48, Rh1 1.00, Rh2 0.91 μB. The magnetic atoms are taken to be those of Fe1 and Fe2.", "The easy axis is c. Spins at right angles to it, along a, cost 0.083 meV per magnetic atom more, so K = 0.362 MJ/m³, to within about 0.011 from the k-points and how they are summed.", "In meV per magnetic atom, the energy along a less that along c is made of +0.096 from spin–orbit coupling in second variation with smearing, −0.002 from removing the smearing and −0.012 from the dipolar fields between the atoms (without a sample's shape). Half the change in each element's spin–orbit energy is Mg +0.000, Fe +0.023, Rh +0.071. That splits what two elements cause together equally between them, and would add up to the first part if second order were exact.", "Orbital moments are means over a site's atoms, projected on orthogonalised (Löwdin) atomic orbitals, in second variation, and positive where parallel to the atom's spin.", "The dipolar part is summed over the spin density of the run without spin–orbit coupling. It leaves out each atom's field on itself, taking an atom to be all the points that lie nearest to it.", "In its projected form, r²SCAN sees the spin density only along the direction that is being tested, so a tilt of the spins away from that direction has no exchange field.", "The finest k-mesh has 3,136 points. The directions' energies are summed on it by tetrahedra, which have no smearing but converge more slowly with the k-mesh. The density, the spin and orbital moments and the elements' shares have a Gaussian smearing of 0.1 eV. The PAW data and the cutoff, of 561 eV, are the defaults of the DFT code.", "The remaining notes are on the crystal's structure and ground state.", "The ground state leaves out spin–orbit coupling, which is strong on Rh, and can change or remove the moments, and with them the order and any gap."]}, "run_times": {"this_property": ["r²SCAN single point (8 atoms, 392 k-points, spin-polarised): 22 s on 4 vCPUs (Intel Xeon).", "NumPy and SciPy, dipolar sum over the spin density: 4 s on 4 vCPUs (Intel Xeon).", "r²SCAN single point with force-theorem magnetic anisotropy, continued from the converged state, 2 runs (8 atoms, 392 k-points, spin-polarised): 1.7 min and 4.5 min (3,136-point k-mesh for the non-self-consistent bands) on 4 vCPUs (Intel Xeon).", "Together these used 26 vCPU-minutes."]}}